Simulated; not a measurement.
{"formula": "CuGa5Te8", "space_group": "C2", "property": "effective masses", "method": {"name": "r²SCAN+rVV10 without spin–orbit coupling or phonons, as the bare bands' conductivity masses, averaged over each edge's carriers at 300 K", "program": "The DFT code and BoltzTraP2 26.3.1", "known_error": "In our tests against HSE06 with spin–orbit coupling, r²SCAN's mean masses were 8% off for the electrons of 12 semiconductors and 13% off for the holes of nine, which were mostly too light."}, "notes": ["A carrier's mass is the harmonic mean over directions.", "The distance to the next band is the least at one k-point, among the states within 0.1 eV of the edge.", "Spin–orbit coupling on its heavy atoms can change the masses markedly.", "The remaining notes are on the crystal's structure and ground state.", "The ground state's two gaps alone don't show whether spin–orbit coupling has inverted the bands.", "r²SCAN+rVV10 puts Cu's and Ag's filled d levels too high, so such a compound's gap is typically 0.6 to 1.1 eV too narrow, and can close.", "With spin–orbit coupling a gap in r²SCAN+rVV10 is usually too narrow, unless the bands are inverted, so it needn't be nearer the real one than the gap without."], "structure": {"cell": {"a": 8.399, "b": 11.806, "c": 8.395, "beta": 89.92}, "sites": [["Cu", "2a", 0, 0, 0], ["Ga", "2a", 0, 0.4889, 0], ["Ga", "2b", 0, 0.0103, 0.5], ["Ga", "2b", 0, 0.4992, 0.5], ["Ga", "4c", 0.2368, 0.2496, 0.7531], ["Te", "4c", 0.0123, 0.6337, 0.7523], ["Te", "4c", 0.0224, 0.1303, 0.2427], ["Te", "4c", 0.2417, 0.8684, 0.9858], ["Te", "4c", 0.2468, 0.8667, 0.5192]], "relaxed_in": "r²SCAN+rVV10", "starting_structure": "a guess, made by putting other elements into another crystal's structure, and relaxing or resizing it with learned potentials"}, "values": {"electron_mass_mₑ": 0.21, "electron_masses_by_direction_mₑ": {"at 19° from c": 0.22, "across that direction": 0.21}, "electron_density_of_states_mass_mₑ": 0.3, "effective_density_of_conduction_states_at_300_K_per_cm3": 4.1e+18, "conduction_bottom_at": "Γ", "distance_to_the_next_conduction_band_eV": 0.51, "hole_mass_mₑ": 0.52, "hole_masses_by_direction_mₑ": {"along a": 0.26, "along b": 0.65, "along c": 2.4}, "hole_density_of_states_mass_mₑ": 0.91, "effective_density_of_valence_states_at_300_K_per_cm3": 2.2e+19, "valence_top_at": "Γ", "distance_to_the_next_valence_band_eV": 0.02}, "ground_state": {"method": "r²SCAN+rVV10", "program": "dft", "energy_above_hull_meV_per_atom": 0, "magnetic_order": "none"}, "notes_on_the_results": {"notes": ["The remaining notes are on the crystal's structure and ground state.", "An estimate puts this formula's other structure higher. It rests on a stored DFT result in the DFT code's r²SCAN, shifted by a fit to the scale of the DFT code's r²SCAN+rVV10. Only the shift depends on a structure that a learned potential relaxed."]}, "run_times": {"this_property": ["r²SCAN+rVV10 single point with band energies, 6 runs (14 atoms, 63 k-points): from 20 s (bands at 44 k-points) to 95 s (bands at 320 k-points) on 16 vCPUs (AMD EPYC), summing to 6.2 min.", "BoltzTraP2, band interpolation and Boltzmann transport (14 atoms, 4 bands, 811 irreducible k-points): 19 s on 4 vCPUs (AMD EPYC).", "Together these used 1.7 vCPU-hours."]}}